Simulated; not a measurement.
{"series": "Ordered monolayers: R = octyl; bare Pd(111); 5.09 molecules per nm²", "what_changes": "the head", "about": "These values are gathered from the members' own records, and the series may have further members that aren't given here. A pair of members is compared in the methods that have both. The methods disagree on it if two put it in opposite orders, each by more than any stated margin, and it's otherwise too close to tell if one is within that margin. Signs are counted likewise. A percentage is null where the mean size is within the margin. Agreement between methods doesn't show that they're right.", "quantities": [{"quantity": "the energy of the equation, per molecule, in eV", "methods_and_checks": ["Plane-wave PAW DFT in VASP 6.6.1, at 0 K with no vibrations. rev-vdW-DF2 relaxed the structures, and r²SCAN+rVV10, optB88-vdW and BEEF-vdW are single points on those. These calculations missed our marks against measured monolayers, as their changes of work function are off by 69 to 87%, mostly too negative, and their energies are unchecked. A second, harder search of 55 random layers found a packing over 0.1 eV lower for 3 of them, by up to 0.3 eV (16%). It moved their changes of work function, which depend strongly on the packing, by about 0.14 eV (12%) on average, and by up to 1.6 eV."], "members": [{"member": "R–COOH → RCOO* + ½ H₂", "rev-vdW-DF2": -0.85, "r²SCAN+rVV10": -1.0, "optB88-vdW": -1.21, "BEEF-vdW": -0.36}, {"member": "R–NH₂ → RNH₂*", "rev-vdW-DF2": -1.39, "r²SCAN+rVV10": -1.52, "optB88-vdW": -1.66, "BEEF-vdW": -0.81}, {"member": "R–PO(OH)₂ → RPO₃H* + ½ H₂", "rev-vdW-DF2": -1.42, "r²SCAN+rVV10": -1.7, "optB88-vdW": -1.82, "BEEF-vdW": -0.59}, {"member": "R–SH → RS* + ½ H₂", "rev-vdW-DF2": -2.03, "r²SCAN+rVV10": -2.18, "optB88-vdW": -2.22, "BEEF-vdW": -1.33}], "agreement": {"margin": 0.1, "all methods": {"on_each_member's_sign": {"agree": 4, "disagree": 0}, "on_each_pair's_order": {"agree": 5, "disagree": 1}}, "r²SCAN+rVV10 against rev-vdW-DF2": {"on_each_member's_sign": {"agree": 4, "disagree": 0}, "on_each_pair's_order": {"agree": 5, "disagree": 0, "too_close_to_tell": 1}, "mean_difference": -0.178, "mean_absolute_difference_as_percent_of_the_mean_size": 12.5, "mean_absolute_difference_in_changes_between_members_as_percent_of_their_mean_size": 12.6}, "optB88-vdW against rev-vdW-DF2": {"on_each_member's_sign": {"agree": 4, "disagree": 0}, "on_each_pair's_order": {"agree": 5, "disagree": 0, "too_close_to_tell": 1}, "mean_difference": -0.305, "mean_absolute_difference_as_percent_of_the_mean_size": 21.4, "mean_absolute_difference_in_changes_between_members_as_percent_of_their_mean_size": 20.2}, "BEEF-vdW against rev-vdW-DF2": {"on_each_member's_sign": {"agree": 4, "disagree": 0}, "on_each_pair's_order": {"agree": 5, "disagree": 0, "too_close_to_tell": 1}, "mean_difference": 0.65, "mean_absolute_difference_as_percent_of_the_mean_size": 45.7, "mean_absolute_difference_in_changes_between_members_as_percent_of_their_mean_size": 31.9}}}, {"quantity": "the change of work function, in eV", "methods_and_checks": ["Plane-wave PAW DFT in VASP 6.6.1, at 0 K with no vibrations. rev-vdW-DF2 relaxed the structures, and r²SCAN+rVV10, optB88-vdW and BEEF-vdW are single points on those. These calculations missed our marks against measured monolayers, as their changes of work function are off by 69 to 87%, mostly too negative, and their energies are unchecked. A second, harder search of 55 random layers found a packing over 0.1 eV lower for 3 of them, by up to 0.3 eV (16%). It moved their changes of work function, which depend strongly on the packing, by about 0.14 eV (12%) on average, and by up to 1.6 eV."], "members": [{"member": "R–COOH → RCOO* + ½ H₂", "rev-vdW-DF2": -1.39, "r²SCAN+rVV10": -1.28, "optB88-vdW": -1.34, "BEEF-vdW": -1.15}, {"member": "R–NH₂ → RNH₂*", "rev-vdW-DF2": -3.24, "r²SCAN+rVV10": -3.25, "optB88-vdW": -3.24, "BEEF-vdW": -3.14}, {"member": "R–PO(OH)₂ → RPO₃H* + ½ H₂", "rev-vdW-DF2": -1.66, "r²SCAN+rVV10": -1.53, "optB88-vdW": -1.62, "BEEF-vdW": -1.41}, {"member": "R–SH → RS* + ½ H₂", "rev-vdW-DF2": -1.98, "r²SCAN+rVV10": -1.89, "optB88-vdW": -1.94, "BEEF-vdW": -1.78}], "agreement": {"margin": 0.3, "all methods": {"on_each_member's_sign": {"agree": 4, "disagree": 0}, "on_each_pair's_order": {"agree": 5, "disagree": 0, "too_close_to_tell": 1}}, "r²SCAN+rVV10 against rev-vdW-DF2": {"on_each_member's_sign": {"agree": 4, "disagree": 0}, "on_each_pair's_order": {"agree": 5, "disagree": 0, "too_close_to_tell": 1}, "mean_difference": 0.08, "mean_absolute_difference_as_percent_of_the_mean_size": 4.1, "mean_absolute_difference_in_changes_between_members_as_percent_of_their_mean_size": 7.5}, "optB88-vdW against rev-vdW-DF2": {"on_each_member's_sign": {"agree": 4, "disagree": 0}, "on_each_pair's_order": {"agree": 5, "disagree": 0, "too_close_to_tell": 1}, "mean_difference": 0.0325, "mean_absolute_difference_as_percent_of_the_mean_size": 1.6, "mean_absolute_difference_in_changes_between_members_as_percent_of_their_mean_size": 2.6}, "BEEF-vdW against rev-vdW-DF2": {"on_each_member's_sign": {"agree": 4, "disagree": 0}, "on_each_pair's_order": {"agree": 5, "disagree": 0, "too_close_to_tell": 1}, "mean_difference": 0.198, "mean_absolute_difference_as_percent_of_the_mean_size": 9.6, "mean_absolute_difference_in_changes_between_members_as_percent_of_their_mean_size": 8.3}}}]}